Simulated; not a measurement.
{"film": "amorphous In–Zn oxide (In:Zn = 1:3)", "defect": "an added N₂ molecule", "series": "N₂ molecules in amorphous In–Zn oxide (In:Zn = 1:3), from site to site", "method": "Plane-wave PAW DFT in our DFT code, at the one k-point (¼, ¼, ¼) and at the film's own fixed lattice. r²SCAN found the structures, with the middle of a smooth cutoff at 330 eV in the searches and then at 540 eV. HSE06, DD-PBE0 and HISS are single points at those structures, at 510 eV. DD-PBE0 has 1/ε∞ = 0.252 of exact exchange, by the film's calculated ε∞, and HISS is a double range-separated hybrid. An even number of electrons was relaxed without spin, and then tested for a lower magnetic state in r²SCAN, but not in the hybrids. \"HSE06, relaxed\" is no single point, but has each structure converged again in HSE06. At each charge DFT relaxed starting structures about the site. Where a first round of those gave a form of the wanted sort, with an even number of electrons, a learned potential proposed more. The lowest form of that sort was taken, which needn't be the lowest in the cell. Where hops were searched, it then settled, step by step, into any lower minimum that it reaches with its charge kept, either over less than 0.2 eV or, if that minimum is no hop away, by a way no higher than its lowest hop. The film wasn't annealed about it. Only whole, neutral N₂ was searched. The first starts lay within about 3.5 Å of the chosen O, and were followed wherever they relaxed to. No dispersion correction was added, which would lower a molecule's energy in the film. Its turning and rattling are treated as harmonic vibrations, which is crude in a wide void. A formation energy counts from the free molecule at rest. The edges are from a 2×2×2 mesh through Γ. Electrons that spread over more than a quarter of the atoms are the band's, and give no value. Atoms' charges and spins, lengths and harmonic wavenumbers are r²SCAN's, the last with all but the defect's own atoms held. A free energy adds the ideal gases, those atoms' modes and an O₂'s spin states, less the chosen O's three modes for each O of the film that those atoms include or replace, and no other change in the film's vibrations or edges. To see whether the glass itself had relaxed, each of r²SCAN's forms was undone and relaxed, which can miss a gain. A form one hop away wasn't, and may include one. It's the end of a hop that was recorded, and others may end lower. In, Ga and Zn count as bonded to O, F or N within 2.65, 2.35 and 2.5 Å, and to Cl within 0.35 more. Two anions are bonded within 2.1 Å, or 2.3 with Cl. A metal's count of O leaves out an added O₂. Its bond to O is broken or made if it passes that length by 0.15 Å on both sides. Coordinates are in Å from the middle of the defect's anions, or from the O that has most of a lone hole, as are a form's distances to the chosen site and to other forms. The film's change leaves out any atom that is added or taken out, with its bonds.", "film's_making": "The film is modelled by 7 cubic, periodic and stoichiometric cells of 153 atoms, with no surface and no hydrogen of their own. A learned potential cooled each from a melt, at 30 K/ps from 1,900 to 700 K, at no pressure. Most compositions were cooled more slowly, but those like this one then tend to crystallise. 3 more of this film's cells were dropped for beginning to crystallise. r²SCAN relaxed the cells to zero pressure, though a cube keeps a shear stress of about 1 GPa, and aged them: it put a vacancy (neutral, and +2) or a proton at each O, or a hydride beside each metal atom, relaxed, undid that and relaxed again, and kept any form that was over 0.04 eV lower with no O–O or metal–metal bond. A wider search can still find lower ones. A sputtered or ALD film isn't made so, and its structure may differ.", "known_errors": "At 30 sites of ten such defects in three compositions, r²SCAN's search was repeated with up to twice the starts and other random shakes. Of their 55 forms, 51 kept their energy within 0.05 eV. The other four differed by 0.3 to 0.5 eV (20 to 35% of r²SCAN's mean gap), two each way, so a search can miss a lower form. In cells four times as large, relaxed again in r²SCAN at the lower cutoff and with no new search, 55 formation energies moved by 0.13 eV, and 39 levels by 0.12 (root mean squares; both about 9% of that gap). Those of charged added O, of two holes and of two trapped electrons moved by up to 0.5. At the same structures, 16 r²SCAN levels differed in VASP by 0.04 eV, and 47 formation energies by 0.08 (root mean squares; 3 and 6% of that gap).", "lab_check": "No energy or level of this defect in an amorphous film was compared with a measurement, so those and their trends with composition are unchecked.", "cell": {"atoms": "In18 Zn54 O81", "side_Å": 12.46, "film's_density_g/cm³": 6.03}, "site": "cell 6, site 120, an O that was chosen beside its cell's widest void", "cell's_gap_eV": {"r²SCAN": 0.94, "HSE06": 2.08, "DD-PBE0": 2.78, "HISS": 2.96, "HSE06, relaxed": 2.11}, "charges": [{"charge": "0", "starting_structures": "27", "it_is": "an N₂ molecule", "bonds": ["N–N at 1.097 Å"], "its_anions": [{"atom": "N", "its_metals_(and_how_many_O_each_has)": "none", "Bader_charge_e": -0.08}, {"atom": "N", "its_metals_(and_how_many_O_each_has)": "none", "Bader_charge_e": -0.06}], "from_the_chosen_site_Å": 2.32, "film's_change": {"furthest_move": "Zn by 0.31 Å"}, "atoms_within_3.5_Å_xyz": "N -0.18 0.16 -0.49; N 0.18 -0.16 0.49; O 1.63 -1.29 -1.52; O -1.98 -0.98 1.34; O -0.87 2.09 1.48; O 2.37 1.41 0.21; Zn 2.25 0.56 -1.56; Zn 0.90 2.65 0.65; Zn -2.45 -1.17 -0.93; Zn -1.45 0.58 2.48; Zn 2.33 -1.78 0.40; O -2.79 0.85 -0.95; Zn 0.38 -0.79 -2.98; Zn -1.93 2.45 -0.14; Zn -0.81 -2.34 1.97; O -0.21 3.15 -0.89; O 0.88 -3.08 0.92; O -1.57 -0.82 -2.90; O 1.11 1.02 -3.13", "its_own_atoms'_wavenumbers_cm⁻¹": [2343, 289, 259, 207, 175, 114], "formation_energy_eV": {"r²SCAN": 1.28, "HSE06": 1.72, "DD-PBE0": 1.7, "HISS": 1.59, "HSE06, relaxed": 1.72}, "to_add_for_a_free_energy_eV": {"against": "1 bar of N₂", "100 °C": 0.61}}], "note_on_the_runs": "A run of rough relaxations has up to four, with the time of all and the steps of the longest.", "run_times": ["rough r²SCAN relaxations of a search, in our DFT code, 8 runs (153 to 155 atoms): 64 to 762 s each on 4 vCPUs (AMD EPYC, Intel Xeon).", "relaxations with a learned potential, and not DFT (155 atoms): 7 s on one shared H100.", "r²SCAN relaxation and single point, in our DFT code, 2 runs (153 to 155 atoms): 204 to 355 s each on 8 vCPUs (AMD EPYC, AMD EPYC 9755).", "single points in HSE06, DD-PBE0, HISS, with the search for lower states, in our DFT code (155 atoms): 38 s on one H100.", "HSE06 relaxation and single point, in our DFT code (155 atoms): 21 s on one H100.", "r²SCAN force constants by finite differences, in our DFT code, 2 runs (153 to 155 atoms): 250 to 551 s each on 8 vCPUs (AMD EPYC 9755).", "the molecule N₂ in each method, with its modes, in our DFT code (2 atoms): 166 s on 8 vCPUs (AMD EPYC).", "rough r²SCAN relaxations of a search, in our DFT code (153 atoms): 47 s on 8 vCPUs (AMD EPYC).", "single points in HSE06, DD-PBE0, HISS, with the search for lower states, in our DFT code (153 atoms): 36 s on one H200.", "HSE06 relaxation and single point, in our DFT code (153 atoms): 17 s on one H200.", "single points in r²SCAN, HSE06, DD-PBE0, HISS, with the search for lower states, in our DFT code (153 atoms): 91 s on one H200.", "single points in HSE06, with the search for lower states, in our DFT code (153 atoms): 29 s on one H200."]}